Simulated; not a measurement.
{"material": "R-3c LaCuO₃(01-12) on P-3m1 Mg₃Sb₂(0001)", "family": "metals on semiconductors and insulators", "design": {"substrate": "Mg3Sb2", "film": "LaCuO3", "fit": 1}, "method": "One abrupt interface between two stoichiometric slabs in vacuum, at 0 K, with the film strained to the substrate. Indices are on the axes of each space group's standard setting. Each crystal was relaxed beforehand in r²SCAN+rVV10 in VASP. The learned potential PET-MAD ranked its faces and endings, and with D3 chose the arrangement, and but for magnetic metals and some other magnets set the film's thinning and inner displacements and each slab's far face, which DFT holds as they are. r²SCAN+rVV10 in our DFT code (PAW, 480 eV, dipole correction) relaxed up to 6 Å on each side of the interface, and the same atoms of each slab alone, for up to three pairs of endings. The values are those of the pair with the highest work of separation less the cost of its two cuts, which is the potential's less what the bare slabs gain in DFT. Band edges are those of the unstrained bulk crystals in HSE06, plus any spin–orbit shift from r²SCAN in VASP, lined up by the atoms' potentials in each slab's middle, and followed to the interface along any field there.", "check_against_measurements": {"summary": "The barriers were compared with published measurements on 249 pairs, whatever face was measured and with a pair's two barriers related by its measured gap, and were 0.45 eV off for electrons and 0.53 for holes (root mean square), with the largest misses on wide gaps. Their differences between two substrates under one metal beat predicting none, though for electrons only narrowly without the gaps of over 5 eV, but those between two metals on one substrate didn't: they were 0.44 eV off against 0.38, though 70% of those measured at 0.2 eV or more had the right sign. The works were compared with those of 62 pairs, mostly from liquid drops on ceramics or glass and then raised by 28% (the median by which the solid metals' calculated surface energies exceed their liquids' measured surface tensions), and were 0.76 J/m² too high on average, most of all on nitrides, SiC and diamond, and their differences were worse than predicting none (1.04 against 0.54 J/m²). The dipole is unchecked. Where two metals' barriers were calculated to differ by 0.65 eV or more, the measured difference was typically a third of that, so a ranking of metals is the calculation's, and may not hold in real contacts. The 25 electron barriers that were calculated at 0.6 eV or less, with 1.5 eV or more for holes, were 0.5 eV too low on average. About a fifth of the library was added after this comparison: most of its magnets, ordered alloys and semimetals, every crystal of over 24 atoms, and those with Pr, Nd or a noble gas. Eleven electron barriers with those metals, seven of them Cr's, were then 0.77 eV off, or 0.43 without Cr on BN, which was 2.2 eV too low. Three more were stopped unfinished.", "properties": {"electron barrier": {"bar": "missed, with an error in a change of substrate of 0.63 eV, against a bar of 0.40 and 1.31 for predicting no change", "least_change_taken_as_resolved": "0.65 eV"}, "hole barrier": {"bar": "missed, with an error in a change of substrate of 0.80 eV, against a bar of 0.40 and 1.71 for predicting no change", "least_change_taken_as_resolved": "0.8 eV"}}, "failed": {"a barrier's change between two metals on one substrate": "an error of 0.44 eV, against a bar of 0.40 and 0.38 for predicting no change", "work of separation": "an error in a change of 1.04 J/m², against a bar of 0.45 and 0.54 for predicting no change"}}, "known_limit": "Against measurements of liquid metals on crystals with a gap, this method's works of separation did worse than predicting no change. They are those of ideal, clean faces, and can be many times the measured ones, above all on diamond, SiC and nitrides.", "warnings": ["Nothing tests how far the two crystals would react in time, or whether this interface could be grown. Other faces, endings or oxygen contents can give very different values."], "caution": "Some of these results are doubtful; see the notes after them.", "substrate": {"formula": "Mg3Sb2", "space_group": "P-3m1", "lattice_lengths_A": [4.559, 4.559, 7.203], "face": "(0001)", "cells_in_the_ending": 1, "outer_planes_before_relaxing": "Mg, Sb at 1.0 Å, Mg at 2.6 Å", "on_the_relaxed_bare_face": "each element's outermost atom lies at a depth of 0.0 Å for Mg and 0.7 Å for Sb", "hse06_gap_eV": 0.52, "r2scan_rvv10_gap_without_spin_orbit_coupling_eV": 0.54, "spin_orbit_coupling_included": true, "bare_ionisation_energy_eV": 3.56, "bare_electron_affinity_eV": 3.05}, "film": {"formula": "LaCuO3", "space_group": "R-3c", "lattice_lengths_A": [5.47, 5.47, 13.144], "face": "(01-12)", "cells_in_the_ending": 1, "outer_planes_before_relaxing": "Cu₂O₂, O₂ at 0.4 Å, La₂O₂ at 2.1 Å", "on_the_relaxed_bare_face": "each element's outermost atom lies at a depth of 0.0 Å for Cu, 0.1 Å for O and 1.8 Å for La", "note": "The lattice lengths are the unstrained crystal's, and the bare levels the strained film's.", "bare_work_function_eV": 6.44}, "fit": "3 cells of LaCuO₃(01-12) on 5 of Mg₃Sb₂(0001), with [2-201] along [1-100], in 90.0 Å² and 190 atoms; the film is strained by +2.8% and −1.2% in the plane and −0.3% along its normal", "values": {"electron_barrier_eV": 0.67, "hole_barrier_eV": -0.16, "work_of_separation_J_per_m2": 4.33, "shortest_distance_across_A": 1.92, "interface_dipole_eV": 2.72}, "standard_errors": {"electron_barrier_eV": 0.2, "hole_barrier_eV": 0.2, "interface_dipole_eV": 0.2}, "definitions": {"electron_barrier_eV": "The substrate's conduction edge less the Fermi level.", "hole_barrier_eV": "The Fermi level less the substrate's valence edge.", "work_of_separation_J_per_m2": "The energy to part the interface into two relaxed slabs, with the film still strained.", "shortest_distance_across_A": "The shortest distance between an atom of the substrate and one of the film.", "interface_dipole_eV": "How far joining raises the film's levels against the substrate's, from where a common vacuum level puts them.", "standard_errors": "Rough allowances for tied endings, a field in a slab, charge in r²SCAN's bands or a semimetal's gap on the k-mesh. They aren't statistical, and leave out the method's own error."}, "search": ["the learned potential PET-MAD, with D3's dispersion, relaxed 32 placings of 2 pairs of endings, and has a work of separation of 4.55 J/m² for this one", "Mg₃Sb₂ ends, before relaxing and in one cell of its face, in Mg, Sb at 1.0 Å, Mg at 2.6 Å", "LaCuO₃ ends, before relaxing and in one cell of its face, in Cu₂O₂, O₂ at 0.4 Å, La₂O₂ at 2.1 Å"], "other_endings": [], "bonding": "shortest distance across 1.92 Å (O–Mg, the film's atom first); contacts within 1.17 times their covalent radii and 0.7 Å of both atoms' shortest: O–Mg 24.4 per nm² at 1.92–2.19 Å, O–Sb 3.3 per nm² at 2.00–2.23 Å, Cu–Sb 1.1 per nm² at 2.52 Å", "structure": {"cell_A": [[0.0, 7.897, 0.0], [-11.398, -3.948, 0.0], [0.0, 0.0, 51.84]], "symbols": "Mg Sb Mg Sb Mg Mg Sb Mg Sb Mg Mg Sb Mg Sb Mg Mg Sb Mg Sb Mg Mg Sb Mg Sb Mg Mg Sb Mg Sb Mg Mg Sb Mg Sb Mg Mg Sb Mg Sb Mg Mg Sb Mg Sb Mg Mg Sb Mg Sb Mg Mg Sb Mg Sb Mg Mg Sb Mg Sb Mg Mg Sb Mg Sb Mg Mg Sb Mg Sb Mg Mg Sb Mg Sb Mg Mg Sb Mg Sb Mg Mg Sb Mg Sb Mg Mg Sb Mg Sb Mg Mg Sb Mg Sb Mg Mg Sb Mg Sb Mg La La O O O O Cu Cu O O La La O O O O Cu Cu O O La La O O O O Cu Cu O O La La O O O O Cu Cu O O La La O O O O Cu Cu O O La La O O O O Cu Cu O O La La O O O O Cu Cu O O La La O O O O Cu Cu O O La La O O O O Cu Cu O O", "substrate_atoms": 100, "positions_from_the_learned_potential_A": [[-6.84, 1.32, 6.7], [-9.12, 2.64, 7.41], [-9.11, 0.0, 9.15], [-6.84, 1.32, 10.73], [-9.12, 2.63, 11.74], [-6.84, 1.32, 13.66], [-9.12, 2.63, 14.66], [-9.12, 0.0, 16.3], [-6.84, 1.32, 17.94], [-9.12, 2.63, 18.94], [-6.84, 1.32, 20.86], [-9.12, 2.63, 21.87], [-9.12, 0.0, 23.5], [-6.84, 1.32, 25.14], [-9.12, 2.63, 26.15], [-6.84, 1.32, 28.06], [-9.11, 2.6, 28.97], [-10.36, 0.5, 30.95], [-8.13, 1.77, 31.85], [-8.7, 3.51, 34.08], [-2.28, 1.32, 6.7], [-4.56, 2.64, 7.41], [-4.55, 0.0, 9.15], [-2.28, 1.32, 10.73], [-4.56, 2.63, 11.74], [-2.28, 1.32, 13.66], [-4.56, 2.63, 14.66], [-4.56, 0.0, 16.3], [-2.28, 1.32, 17.94], [-4.56, 2.63, 18.94], [-2.28, 1.32, 20.86], [-4.56, 2.63, 21.87], [-4.56, 0.0, 23.5], [-2.28, 1.32, 25.14], [-4.56, 2.63, 26.15], [-2.28, 1.32, 28.06], [-4.63, 2.67, 29.1], [-5.87, 0.25, 31.24], [-3.61, 1.77, 31.63], [-4.73, 3.17, 34.2], [-4.56, 5.27, 6.7], [-6.84, -1.31, 7.41], [-6.83, 3.95, 9.15], [-4.56, 5.26, 10.73], [-6.84, -1.32, 11.74], [-4.56, 5.26, 13.66], [-6.84, -1.32, 14.66], [-6.84, 3.95, 16.3], [-4.56, 5.26, 17.94], [-6.84, -1.32, 18.94], [-4.56, 5.26, 20.86], [-6.84, -1.32, 21.87], [-6.84, 3.95, 23.5], [-4.56, 5.26, 25.14], [-6.84, -1.32, 26.15], [-4.56, 5.26, 28.06], [-6.8, -1.33, 28.98], [-7.49, 4.31, 30.72], [-6.2, -2.11, 32.78], [-8.87, -0.44, 34.19], [-9.12, -2.63, 6.7], [-0.0, 2.64, 7.41], [-11.39, -3.94, 9.15], [-9.12, -2.63, 10.73], [0.0, 2.63, 11.74], [-9.12, -2.63, 13.66], [0.0, 2.63, 14.66], [0.0, 0.0, 16.3], [-9.12, -2.63, 17.94], [0.0, 2.63, 18.94], [-9.12, -2.63, 20.86], [0.0, 2.63, 21.87], [0.0, 0.0, 23.5], [-9.12, -2.63, 25.14], [0.0, 2.63, 26.15], [-9.12, -2.63, 28.06], [-11.4, -1.36, 29.01], [-1.01, 1.02, 31.78], [-9.76, -2.15, 31.77], [-1.04, 3.36, 34.06], [-0.0, 5.27, 6.7], [-2.28, 6.59, 7.41], [-2.27, 3.95, 9.15], [-11.4, 1.32, 10.73], [-2.28, 6.58, 11.74], [0.0, 5.26, 13.66], [-2.28, 6.58, 14.66], [-2.28, 3.95, 16.3], [0.0, 5.26, 17.94], [-2.28, 6.58, 18.94], [0.0, 5.26, 20.86], [-2.28, 6.58, 21.87], [-2.28, 3.95, 23.5], [0.0, 5.26, 25.14], [-2.28, 6.58, 26.15], [0.0, 5.26, 28.06], [-2.29, 6.6, 28.98], [-3.5, 4.56, 31.61], [-1.18, 5.96, 31.63], [-0.91, 7.39, 34.2], [-5.11, 3.62, 44.71], [-5.09, -0.66, 44.71], [-6.68, 5.38, 45.12], [-3.56, 5.45, 45.14], [-1.31, 5.48, 43.41], [-3.14, 3.44, 43.13], [-7.04, 5.42, 43.08], [-3.18, 5.41, 43.07], [-5.11, 5.34, 42.84], [-3.28, -0.52, 43.02], [-5.1, -0.48, 41.03], [-5.1, 3.45, 41.04], [-2.95, 5.3, 41.14], [-3.49, 1.54, 41.15], [-5.11, 5.37, 39.43], [-3.21, -0.54, 39.2], [-3.24, 5.41, 39.12], [-7.0, 5.42, 39.16], [-1.34, 5.39, 38.84], [-3.21, 3.47, 39.09], [-5.19, 3.46, 37.36], [-5.04, -0.3, 37.15], [-7.0, 5.09, 37.09], [-3.75, 5.46, 36.91], [-1.03, 5.37, 34.14], [-2.76, 3.42, 35.16], [-2.77, 1.38, 35.22], [-2.68, 5.41, 35.32], [-4.47, 4.88, 33.23], [-2.47, -0.55, 35.41], [-1.31, -0.33, 44.71], [-1.29, 3.29, 44.71], [-2.88, 1.44, 45.12], [-11.16, -2.45, 45.14], [-8.91, -2.42, 43.41], [-10.74, 3.44, 43.13], [-3.24, 1.47, 43.08], [-10.78, -2.49, 43.07], [-1.31, 1.39, 42.84], [-10.88, -0.52, 43.02], [-1.3, 3.47, 41.03], [-1.3, 7.4, 41.04], [-10.55, -2.59, 41.14], [-11.09, 1.54, 41.15], [-1.3, 1.47, 39.42], [-10.83, -0.51, 39.25], [-10.79, -2.48, 39.2], [-3.22, 1.48, 39.19], [-8.9, -2.43, 38.97], [-10.77, 3.43, 39.18], [-1.3, -0.42, 37.51], [-1.31, 3.3, 37.45], [-2.88, 1.42, 37.21], [-11.1, -2.48, 37.11], [-9.19, -2.43, 33.88], [-10.49, 3.42, 35.17], [-10.91, 1.45, 35.38], [-10.49, -2.48, 35.31], [-1.27, 1.4, 33.74], [-10.69, -0.51, 35.16], [-8.91, -0.33, 44.71], [-8.89, 3.29, 44.71], [-10.48, 1.44, 45.12], [-7.36, 1.5, 45.14], [-5.11, 1.53, 43.41], [-6.94, -0.51, 43.13], [-10.84, 1.47, 43.08], [-6.98, 1.46, 43.07], [-8.91, 1.39, 42.84], [-7.08, 3.43, 43.02], [-8.9, 3.47, 41.03], [-8.9, -0.5, 41.04], [-6.75, 1.35, 41.14], [-7.29, -2.41, 41.15], [-8.9, 1.43, 39.43], [-7.01, 3.45, 39.31], [-6.98, 1.47, 39.19], [-10.82, 1.46, 39.19], [-5.09, 1.48, 38.88], [-6.93, -0.52, 39.02], [-8.84, -0.41, 37.46], [-8.9, 3.4, 37.48], [-10.42, 1.43, 37.19], [-7.27, 1.66, 37.2], [-4.97, 1.61, 35.49], [-7.33, -0.59, 35.51], [-6.91, 5.48, 35.21], [-6.85, 1.49, 35.13], [-8.45, 1.5, 34.05], [-6.71, 3.64, 34.8]], "relaxed_positions_A": [[-6.84, 1.32, 6.7], [-9.12, 2.64, 7.41], [-9.11, 0.0, 9.15], [-6.84, 1.32, 10.73], [-9.12, 2.63, 11.74], [-6.84, 1.32, 13.66], [-9.12, 2.63, 14.66], [-9.12, 0.0, 16.3], [-6.84, 1.32, 17.94], [-9.12, 2.63, 18.94], [-6.84, 1.32, 20.86], [-9.12, 2.63, 21.87], [-9.12, 0.0, 23.5], [-6.84, 1.32, 25.14], [-9.12, 2.63, 26.15], [-6.84, 1.32, 28.06], [-9.11, 2.59, 29.01], [-10.41, 0.51, 30.94], [-8.15, 1.81, 31.93], [-8.67, 3.51, 34.14], [-2.28, 1.32, 6.7], [-4.56, 2.64, 7.41], [-4.55, 0.0, 9.15], [-2.28, 1.32, 10.73], [-4.56, 2.63, 11.74], [-2.28, 1.32, 13.66], [-4.56, 2.63, 14.66], [-4.56, 0.0, 16.3], [-2.28, 1.32, 17.94], [-4.56, 2.63, 18.94], [-2.28, 1.32, 20.86], [-4.56, 2.63, 21.87], [-4.56, 0.0, 23.5], [-2.28, 1.32, 25.14], [-4.56, 2.63, 26.15], [-2.28, 1.32, 28.06], [-4.62, 2.68, 29.09], [-5.99, 0.17, 31.26], [-3.75, 1.72, 31.63], [-4.68, 3.16, 34.27], [-4.56, 5.27, 6.7], [-6.84, -1.31, 7.41], [-6.83, 3.95, 9.15], [-4.56, 5.26, 10.73], [-6.84, -1.32, 11.74], [-4.56, 5.26, 13.66], [-6.84, -1.32, 14.66], [-6.84, 3.95, 16.3], [-4.56, 5.26, 17.94], [-6.84, -1.32, 18.94], [-4.56, 5.26, 20.86], [-6.84, -1.32, 21.87], [-6.84, 3.95, 23.5], [-4.56, 5.26, 25.14], [-6.84, -1.32, 26.15], [-4.56, 5.26, 28.06], [-6.81, -1.33, 28.98], [-7.55, 4.38, 30.77], [-6.18, -2.16, 32.89], [-8.87, -0.45, 34.27], [-9.12, -2.63, 6.7], [-0.0, 2.64, 7.41], [-11.39, -3.94, 9.15], [-9.12, -2.63, 10.73], [0.0, 2.63, 11.74], [-9.12, -2.63, 13.66], [0.0, 2.63, 14.66], [0.0, 0.0, 16.3], [-9.12, -2.63, 17.94], [0.0, 2.63, 18.94], [-9.12, -2.63, 20.86], [0.0, 2.63, 21.87], [0.0, 0.0, 23.5], [-9.12, -2.63, 25.14], [0.0, 2.63, 26.15], [-9.12, -2.63, 28.06], [-11.4, -1.36, 29.02], [-1.11, 1.07, 31.78], [-9.84, -2.14, 31.83], [-0.98, 3.35, 34.1], [-0.0, 5.27, 6.7], [-2.28, 6.59, 7.41], [-2.27, 3.95, 9.15], [-11.4, 1.32, 10.73], [-2.28, 6.58, 11.74], [0.0, 5.26, 13.66], [-2.28, 6.58, 14.66], [-2.28, 3.95, 16.3], [0.0, 5.26, 17.94], [-2.28, 6.58, 18.94], [0.0, 5.26, 20.86], [-2.28, 6.58, 21.87], [-2.28, 3.95, 23.5], [0.0, 5.26, 25.14], [-2.28, 6.58, 26.15], [0.0, 5.26, 28.06], [-2.31, 6.62, 28.97], [-3.53, 4.53, 31.6], [-1.22, 6.01, 31.56], [-0.88, 7.37, 34.2], [-5.1, 3.6, 44.78], [-5.08, -0.68, 44.78], [-6.67, 5.36, 45.19], [-3.55, 5.42, 45.22], [-1.3, 5.46, 43.49], [-3.13, 3.42, 43.21], [-7.03, 5.4, 43.15], [-3.17, 5.38, 43.15], [-5.1, 5.32, 42.92], [-3.27, -0.54, 43.1], [-5.09, -0.51, 41.11], [-5.09, 3.43, 41.11], [-2.94, 5.28, 41.22], [-3.48, 1.52, 41.23], [-5.1, 5.32, 39.5], [-3.21, -0.56, 39.24], [-3.24, 5.39, 39.17], [-6.99, 5.41, 39.23], [-1.36, 5.38, 38.85], [-3.18, 3.46, 39.13], [-5.21, 3.48, 37.41], [-5.01, -0.26, 37.12], [-7.04, 5.07, 37.17], [-3.84, 5.46, 36.81], [-1.0, 5.36, 34.2], [-2.71, 3.38, 35.19], [-2.64, 1.38, 35.26], [-2.65, 5.4, 35.33], [-4.41, 4.86, 33.27], [-2.43, -0.55, 35.44], [-1.3, -0.35, 44.78], [-1.28, 3.26, 44.78], [-2.87, 1.41, 45.19], [-11.15, -2.47, 45.22], [-8.9, -2.44, 43.49], [-10.73, 3.42, 43.21], [-3.23, 1.45, 43.15], [-10.77, -2.51, 43.15], [-1.3, 1.37, 42.92], [-10.87, -0.54, 43.1], [-1.29, 3.44, 41.11], [-1.29, 7.37, 41.11], [-10.54, -2.62, 41.22], [-11.08, 1.52, 41.23], [-1.3, 1.44, 39.48], [-10.84, -0.52, 39.33], [-10.78, -2.49, 39.27], [-3.21, 1.46, 39.24], [-8.91, -2.43, 39.06], [-10.76, 3.42, 39.26], [-1.28, -0.44, 37.57], [-1.29, 3.3, 37.5], [-2.85, 1.41, 37.23], [-11.06, -2.5, 37.17], [-9.19, -2.43, 33.91], [-10.47, 3.43, 35.22], [-10.89, 1.44, 35.43], [-10.47, -2.49, 35.36], [-1.25, 1.39, 33.76], [-10.68, -0.53, 35.26], [-8.9, -0.35, 44.78], [-8.88, 3.26, 44.78], [-10.47, 1.41, 45.19], [-7.35, 1.48, 45.22], [-5.1, 1.51, 43.49], [-6.93, -0.53, 43.21], [-10.83, 1.45, 43.15], [-6.97, 1.44, 43.15], [-8.9, 1.37, 42.92], [-7.07, 3.41, 43.1], [-8.89, 3.44, 41.11], [-8.89, -0.52, 41.11], [-6.74, 1.33, 41.22], [-7.28, -2.43, 41.23], [-8.88, 1.41, 39.5], [-7.02, 3.42, 39.38], [-6.97, 1.45, 39.24], [-10.82, 1.44, 39.25], [-5.08, 1.48, 38.89], [-6.91, -0.52, 39.1], [-8.81, -0.42, 37.54], [-8.9, 3.39, 37.56], [-10.42, 1.42, 37.25], [-7.29, 1.66, 37.23], [-4.97, 1.62, 35.54], [-7.33, -0.61, 35.59], [-6.9, 5.47, 35.29], [-6.84, 1.48, 35.14], [-8.49, 1.49, 34.11], [-6.69, 3.65, 34.87]], "largest_force_eV_per_A": 0.03}, "notes_on_the_results": {"warnings": ["The Fermi level has reached r²SCAN's own valence band, whose carriers hold it back, so the barriers are less sure. The edges are read just behind the relaxed atoms.", "A negative barrier's size isn't reliable, since the edges were corrected after the charge had settled, and the k-mesh misses the band's extremum. It means that there is little or no barrier, and that the other is about the gap.", "The joined cell has rearranged, moving an atom of Mg in Mg₃Sb₂ by 2.4 Å and an atom of O in LaCuO₃ by 2.1 Å, and another search could end elsewhere.", "The crystals have begun to react or mix, and the values include that. These atoms have lost at least half of their shortest bonds to their own crystal, and are bonded to the other: 2 Mg of Mg₃Sb₂ (from Sb to O) and 4 O of LaCuO₃ (from Cu to Mg)."]}, "run_times": ["structure search with the learned potential PET-MAD and D3 (190 atoms): 356 s on 16 vCPUs (AMD EPYC).", "r²SCAN+rVV10 potentials and edges of a bulk crystal in our DFT code (5 atoms): 9 s on 16 vCPUs (AMD EPYC).", "HSE06 band edges of a bulk crystal in our DFT code (5 atoms): 8 s on 16 vCPUs (AMD EPYC).", "r²SCAN+rVV10 relaxation of a slab in our DFT code, 3 runs (90 to 190 atoms): 56 to 657 s each on 16 vCPUs (AMD EPYC, Intel Xeon).", "r²SCAN+rVV10 single point of a slab in our DFT code, 3 runs (90 to 190 atoms): 86 to 1,883 s each on 16 vCPUs (AMD EPYC, Intel Xeon)."]}